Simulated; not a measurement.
{"formula": "Fr2LiGdAt6", "space_group": "Fm-3m", "property": "Bader charges", "method": {"name": "r²SCAN+rVV10, with Bader's analysis of the density", "program": "our DFT code", "known_error": "In our tests on over 100 crystals, our DFT code's and VASP's mean charges of an element differed by 0.01 e in the median, and by about 0.3 e at most, in perchlorates, where our DFT code's match a calculation with all the electrons."}, "notes": ["A Bader charge is not an oxidation state: in a salt it's usually smaller, and in an alloy it also counts how the atoms share the space.", "Our own script averages the atoms' charges, and gives any maximum of the density on a bond between two like atoms of a non-metal or metalloid to those atoms.", "The values leave out spin–orbit coupling.", "The remaining notes are on the crystal's structure and ground state.", "Nearly all the compounds of At and Fr from which the hull is built are copies of like elements' compounds, so a missing competing phase is likelier than usual.", "Spin–orbit coupling, left out unless a result names it, is strong in At. In our r²SCAN tests it raised four astatides' formation energies by 0.2 eV per At atom, lowered KAtF₄'s by as much, and narrowed the astatides' gaps by up to 0.9 eV.", "The gap in r²SCAN+rVV10 is typically 20 to 30% too narrow, by our tests.", "With spin–orbit coupling a gap in r²SCAN+rVV10 is usually too narrow, so it needn't be nearer the real one than the gap without.", "r²SCAN+rVV10 can choose the wrong magnetic order, or give one to a crystal that really has none."], "caution": "The crystal's structure or ground state is in some doubt; see the notes after the results.", "values": {"mean_charges_e": {"Fr": 0.83, "Li": 0.9, "Gd": 1.78, "At": -0.73}, "mean_basin_volumes_Å3": {"Fr": 48.0, "Li": 4.2, "Gd": 18.8, "At": 56.9}}, "structure": {"cell": {"a": 12.26}, "sites": [["Fr", "8c", 0.25, 0.25, 0.25], ["Li", "4a", 0, 0, 0], ["Gd", "4b", 0.5, 0.5, 0.5], ["At", "24e", 0.2462, 0, 0]], "relaxed_in": "r²SCAN+rVV10", "starting_structure": "a guess, made by putting other elements into another crystal's structure, with its cell estimated from like compounds, by learned potentials and a fit to DFT's volumes"}, "ground_state": {"method": "r²SCAN+rVV10", "program": "our DFT code", "energy_above_hull_meV_per_atom": 5, "magnetic_order": "antiferromagnetic", "kind_of_order_is_decided_in_this_method": false}, "notes_on_the_results": {"notes": ["The remaining notes are on the crystal's structure and ground state.", "The magnetic order is undecided, since the lowest states are too close to rank with confidence. The spins lie 8.7 Å or more apart and hardly couple, so they would be paramagnetic at all but the lowest temperatures.", "The ground state's band edges weren't searched for again with spin–orbit coupling, so its gap with that may be too wide."]}, "run_times": {"this_property": ["Our DFT code, r²SCAN+rVV10 single point with Bader charges (20 atoms, 64 k-points, spin-polarised): 2.9 min on 16 vCPUs (Intel Xeon)."]}}